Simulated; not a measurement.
{"series": "Ordered monolayers: R = butyl; bare α-Al₂O₃(0001); 2.56 molecules per nm²", "what_changes": "the head", "about": "These values are gathered from the members' own records, and the series may have further members that aren't given here. A pair of members is compared in the methods that have both. The methods disagree on it if two put it in opposite orders, each by more than any stated margin, and it's otherwise too close to tell if one is within that margin. Signs are counted likewise. A percentage is null where the mean size is within the margin. Agreement between methods doesn't show that they're right.", "quantities": [{"quantity": "the energy of the equation, per molecule, in eV", "methods_and_checks": ["Plane-wave PAW DFT in VASP 6.6.1, at 0 K with no vibrations. rev-vdW-DF2 relaxed the structures, and r²SCAN+rVV10, optB88-vdW and BEEF-vdW are single points on those. These calculations missed our marks against measured monolayers, as their changes of work function are off by 69 to 87%, mostly too negative, and their energies are unchecked. A second, harder search of 55 random layers found a packing over 0.1 eV lower for 3 of them, by up to 0.3 eV (16%). It moved their changes of work function, which depend strongly on the packing, by about 0.14 eV (12%) on average, and by up to 1.6 eV."], "members": [{"member": "R–COOH → RCOO* + H*", "rev-vdW-DF2": -2.64, "r²SCAN+rVV10": -2.82, "optB88-vdW": -2.91, "BEEF-vdW": -2.23}, {"member": "R–NH₂ → RNH₂*", "rev-vdW-DF2": -2.23, "r²SCAN+rVV10": -2.39, "optB88-vdW": -2.42, "BEEF-vdW": -1.88}, {"member": "R–OH → RO* + H*", "rev-vdW-DF2": -2.17, "r²SCAN+rVV10": -2.31, "optB88-vdW": -2.39, "BEEF-vdW": -1.86}, {"member": "R–PO(OH)₂ → RPO₃H* + H*", "note": "Protons moved as it relaxed. In each cell the molecules have given 2 to the face, where by the equation they give 1. The values are of the relaxed structure. One of the face's Al has moved by 2.0 Å under the layer, and the values include that change of the face.", "rev-vdW-DF2": -4.59, "r²SCAN+rVV10": -4.88, "optB88-vdW": -4.84, "BEEF-vdW": -4.25}, {"member": "R–SO₃H → RSO₃* + H*", "rev-vdW-DF2": -3.17, "r²SCAN+rVV10": -3.39, "optB88-vdW": -3.48, "BEEF-vdW": -2.75}], "agreement": {"margin": 0.1, "all methods": {"on_each_member's_sign": {"agree": 5, "disagree": 0}, "on_each_pair's_order": {"agree": 9, "disagree": 0, "too_close_to_tell": 1}}, "r²SCAN+rVV10 against rev-vdW-DF2": {"on_each_member's_sign": {"agree": 5, "disagree": 0}, "on_each_pair's_order": {"agree": 9, "disagree": 0, "too_close_to_tell": 1}, "mean_difference": -0.198, "mean_absolute_difference_as_percent_of_the_mean_size": 6.7, "mean_absolute_difference_in_changes_between_members_as_percent_of_their_mean_size": 6.2}, "optB88-vdW against rev-vdW-DF2": {"on_each_member's_sign": {"agree": 5, "disagree": 0}, "on_each_pair's_order": {"agree": 9, "disagree": 0, "too_close_to_tell": 1}, "mean_difference": -0.248, "mean_absolute_difference_as_percent_of_the_mean_size": 8.4, "mean_absolute_difference_in_changes_between_members_as_percent_of_their_mean_size": 5.0}, "BEEF-vdW against rev-vdW-DF2": {"on_each_member's_sign": {"agree": 5, "disagree": 0}, "on_each_pair's_order": {"agree": 9, "disagree": 0, "too_close_to_tell": 1}, "mean_difference": 0.366, "mean_absolute_difference_as_percent_of_the_mean_size": 12.4, "mean_absolute_difference_in_changes_between_members_as_percent_of_their_mean_size": 5.0}}}, {"quantity": "the change of work function, in eV", "methods_and_checks": ["Plane-wave PAW DFT in VASP 6.6.1, at 0 K with no vibrations. rev-vdW-DF2 relaxed the structures, and r²SCAN+rVV10, optB88-vdW and BEEF-vdW are single points on those. These calculations missed our marks against measured monolayers, as their changes of work function are off by 69 to 87%, mostly too negative, and their energies are unchecked. A second, harder search of 55 random layers found a packing over 0.1 eV lower for 3 of them, by up to 0.3 eV (16%). It moved their changes of work function, which depend strongly on the packing, by about 0.14 eV (12%) on average, and by up to 1.6 eV."], "members": [{"member": "R–COOH → RCOO* + H*", "rev-vdW-DF2": -0.99, "r²SCAN+rVV10": -0.97, "optB88-vdW": -0.99, "BEEF-vdW": -0.91}, {"member": "R–NH₂ → RNH₂*", "rev-vdW-DF2": -1.51, "r²SCAN+rVV10": -1.47, "optB88-vdW": -1.52, "BEEF-vdW": -1.51}, {"member": "R–OH → RO* + H*", "rev-vdW-DF2": -0.55, "r²SCAN+rVV10": -0.51, "optB88-vdW": -0.55, "BEEF-vdW": -0.47}, {"member": "R–PO(OH)₂ → RPO₃H* + H*", "note": "Protons moved as it relaxed. In each cell the molecules have given 2 to the face, where by the equation they give 1. The values are of the relaxed structure. One of the face's Al has moved by 2.0 Å under the layer, and the values include that change of the face.", "rev-vdW-DF2": -0.46, "r²SCAN+rVV10": -0.38, "optB88-vdW": -0.45, "BEEF-vdW": -0.36}, {"member": "R–SO₃H → RSO₃* + H*", "rev-vdW-DF2": 0.09, "r²SCAN+rVV10": 0.16, "optB88-vdW": 0.1, "BEEF-vdW": 0.18}], "agreement": {"margin": 0.3, "all methods": {"on_each_member's_sign": {"agree": 4, "disagree": 0, "too_close_to_tell": 1}, "on_each_pair's_order": {"agree": 9, "disagree": 0, "too_close_to_tell": 1}}, "r²SCAN+rVV10 against rev-vdW-DF2": {"on_each_member's_sign": {"agree": 4, "disagree": 0, "too_close_to_tell": 1}, "on_each_pair's_order": {"agree": 9, "disagree": 0, "too_close_to_tell": 1}, "mean_difference": 0.05, "mean_absolute_difference_as_percent_of_the_mean_size": 6.9, "mean_absolute_difference_in_changes_between_members_as_percent_of_their_mean_size": 4.0}, "optB88-vdW against rev-vdW-DF2": {"on_each_member's_sign": {"agree": 4, "disagree": 0, "too_close_to_tell": 1}, "on_each_pair's_order": {"agree": 9, "disagree": 0, "too_close_to_tell": 1}, "mean_difference": 0.002, "mean_absolute_difference_as_percent_of_the_mean_size": 0.8, "mean_absolute_difference_in_changes_between_members_as_percent_of_their_mean_size": 1.3}, "BEEF-vdW against rev-vdW-DF2": {"on_each_member's_sign": {"agree": 4, "disagree": 0, "too_close_to_tell": 1}, "on_each_pair's_order": {"agree": 9, "disagree": 0, "too_close_to_tell": 1}, "mean_difference": 0.07, "mean_absolute_difference_as_percent_of_the_mean_size": 9.7, "mean_absolute_difference_in_changes_between_members_as_percent_of_their_mean_size": 5.6}}}]}